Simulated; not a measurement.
{"material": "Imma BaPbO₃(001) on P-4m2 InGaAs₂(100) [zincblende (110)]", "family": "junctions of semiconductors and insulators", "design": {"substrate": "InGaAs2", "film": "BaPbO3", "fit": 1}, "method": "One abrupt interface between two stoichiometric slabs in vacuum, at 0 K, with the film strained to the substrate. Indices are on the axes of each space group's standard setting. Each crystal was relaxed beforehand in r²SCAN+rVV10 in VASP. The learned potential PET-MAD ranked its faces and endings, and with D3 chose the arrangement, and but for magnetic metals and some other magnets set the film's thinning and inner displacements and each slab's far face, which DFT holds as they are. r²SCAN+rVV10 in our DFT code (PAW, 480 eV, dipole correction) relaxed up to 6 Å on each side of the interface, and the same atoms of each slab alone, for up to three pairs of endings. The values are those of the pair with the highest work of separation less the cost of its two cuts, which is the potential's less what the bare slabs gain in DFT. Band edges are those of the unstrained bulk crystals in HSE06, plus any spin–orbit shift from r²SCAN in VASP, lined up by the atoms' potentials in each slab's middle, and followed to the interface along any field there.", "check_against_measurements": {"summary": "The valence offsets were compared with published measurements on 103 pairs, whatever face was measured, and the conduction offsets on 40, many of them derived from measured gaps. They were 0.91 and 0.93 eV off (root mean square). Half of the valence offsets were within 0.38 eV, but 19 missed by over 1 eV, and the worst by 3.9 eV. Sorted afterwards, those with a face that is said to be made neutral by a partly filled plane, or with a warning of a field, did no better than predicting no change, and those with a gap of over 6 eV were about 1.2 eV off. The work and the dipole are unchecked. About a fifth of the library was added after this comparison: most of its magnets, ordered alloys and semimetals, every crystal of over 24 atoms, and those with Pr, Nd or a noble gas.", "properties": {"valence offset": {"bar": "missed, with a mean error in a change of 0.92 eV, against a bar of 0.35 and 1.76 for predicting no change", "least_change_taken_as_resolved": "0.95 eV"}, "conduction offset": {"bar": "missed, with a mean error in a change of 0.70 eV, against a bar of 0.35 and 1.42 for predicting no change", "least_change_taken_as_resolved": "0.95 eV"}}}, "known_limit": "Our DFT code often warns that a k-mesh, which is shifted off Γ, lacks the crystal's symmetry. For 107 bulk crystals with that warning, the HSE06 gaps were within 0.1 eV of VASP's. Its effect on the slabs is untested.", "warnings": ["Spin–orbit coupling may close or invert BaPbO₃'s gap, which these edges don't allow for, so they may be out by a few tenths of an eV.", "Under this face, InGaAs₂'s ordered cell has planes with unlike shares of In and Ga, where a random alloy's are alike. So its bare levels and the values belong to this ordering and ending, and needn't be the alloy's.", "InGaAs₂ is a small ordered cell, which stands for a crystal whose mixed atoms are usually disordered. Its gap and band edges may differ from a random one's by a few tenths of an eV.", "Nothing tests how far the two crystals would react in time, or whether this interface could be grown. Other faces, endings or oxygen contents can give very different values."], "caution": "Some of these results are doubtful; see the notes after them.", "substrate": {"formula": "InGaAs2", "space_group": "P-4m2", "lattice_lengths_A": [4.129, 4.129, 5.929], "face": "(100)", "cells_in_the_ending": 1, "outer_planes_before_relaxing": "GaAs, InAs at 2.1 Å", "on_the_relaxed_bare_face": "each element's outermost atom lies at a depth of 0.0 Å for As, 0.8 Å for Ga and 2.2 Å for In", "hse06_gap_eV": 0.56, "r2scan_rvv10_gap_without_spin_orbit_coupling_eV": 0.33, "spin_orbit_coupling_included": true, "bare_ionisation_energy_eV": 5.18, "bare_electron_affinity_eV": 4.62}, "film": {"formula": "BaPbO3", "space_group": "Imma", "lattice_lengths_A": [6.028, 8.507, 6.11], "face": "(001)", "cells_in_the_ending": 1, "outer_planes_before_relaxing": "O₂, O at 1.1 Å, Ba₂Pb₂ at 1.5 Å, O at 1.9 Å (the cut goes through a plane of O₄, and leaves it partly filled, with O₂)", "on_the_relaxed_bare_face": "each element's outermost atom lies at a depth of 0.0 Å for O, 0.9 Å for Ba and 1.2 Å for Pb", "note": "The lattice lengths are the unstrained crystal's, and the bare levels the strained film's.", "hse06_gap_eV": 0.52, "r2scan_rvv10_gap_without_spin_orbit_coupling_eV": 0.3, "spin_orbit_coupling_included": true, "bare_ionisation_energy_eV": 7.19, "bare_electron_affinity_eV": 6.67}, "fit": "1 cell of BaPbO₃(001) on 2 of InGaAs₂(100), with [100] along [001], in 49.0 Å² and 128 atoms; the film is strained by −1.6% and −2.9% in the plane and +1.8% along its normal", "values": {"valence_offset_eV": -1.34, "conduction_offset_eV": -1.38, "work_of_separation_J_per_m2": 1.92, "shortest_distance_across_A": 1.82, "interface_dipole_eV": 0.67, "alignment": "a broken gap (type III), with the lower conduction edge in BaPbO₃ and the higher valence edge in InGaAs₂"}, "standard_errors": {"valence_offset_eV": 0.2, "conduction_offset_eV": 0.2, "interface_dipole_eV": 0.2}, "definitions": {"valence_offset_eV": "The film's valence edge less the substrate's.", "conduction_offset_eV": "The film's conduction edge less the substrate's.", "work_of_separation_J_per_m2": "The energy to part the interface into two relaxed slabs, with the film still strained.", "shortest_distance_across_A": "The shortest distance between an atom of the substrate and one of the film.", "interface_dipole_eV": "How far joining raises the film's levels against the substrate's, from where a common vacuum level puts them.", "standard_errors": "Rough allowances for tied endings, a field in a slab, charge in r²SCAN's bands or a semimetal's gap on the k-mesh. They aren't statistical, and leave out the method's own error."}, "search": ["the learned potential PET-MAD, with D3's dispersion, relaxed 32 placings of 2 pairs of endings, and has a work of separation of 2.02 J/m² for this one", "InGaAs₂ ends, before relaxing and in one cell of its face, in GaAs, InAs at 2.1 Å", "BaPbO₃ ends, before relaxing and in one cell of its face, in O₂, O at 1.1 Å, Ba₂Pb₂ at 1.5 Å, O at 1.9 Å (the cut goes through a plane of O₄, and leaves it partly filled, with O₂)", "InGaAs₂'s indices are on its ordered cell's axes, and its (100) is the (110) face of its parent zincblende"], "other_endings": ["in the same DFT with InGaAs₂ ending in InAs, GaAs at 2.1 Å, which ranks 0.16 J/m² behind: valence offset −1.12 eV, conduction offset −1.16 eV, dipole +1.11 eV and work of separation 1.76 J/m², with a bare ionisation energy of 4.96 eV for InGaAs₂ and O–As nearest across (its joined cell's furthest atom, of O, moved 1.81 Å; less sure, for a field in a slab, charge in r²SCAN's own bands, a rearranged joined cell and the start of a reaction or of mixing)"], "bonding": "shortest distance across 1.82 Å (O–Ga, the film's atom first); contacts within 1.17 times their covalent radii and 0.7 Å of both atoms' shortest: O–Ga 4.1 per nm² at 1.82–1.87 Å, O–As 2.0 per nm² at 1.83 Å, Ba–As 2.0 per nm² at 3.71 Å", "structure": {"cell_A": [[0.0, 5.929, 0.0], [-8.257, 0.0, 0.0], [0.0, 0.0, 64.0]], "symbols": "In As Ga As In As Ga As In As Ga As In As Ga As In As Ga As In As Ga As In As Ga As In As Ga As In As Ga As In As Ga As In As Ga As In As Ga As O O O Ba Pb Pb Ba O O O O O O Ba Pb Pb Ba O O O O O O Ba Pb Pb Ba O O O O O O Ba Pb Pb Ba O O O O O O Ba Pb Pb Ba O O O O O O Ba Pb Pb Ba O O O O O O Ba Pb Pb Ba O O O O O O Ba Pb Pb Ba O O O", "substrate_atoms": 48, "positions_from_the_learned_potential_A": [[-4.13, 5.51, 8.27], [-2.07, 4.1, 7.64], [-2.06, 2.98, 9.84], [-4.13, 1.6, 9.88], [-4.13, 5.92, 11.97], [-2.06, 4.31, 11.95], [-2.06, 2.96, 14.02], [-4.13, 1.6, 14.02], [-4.13, 0.0, 16.09], [-2.06, 4.33, 16.09], [-2.06, 2.96, 18.15], [-4.13, 1.6, 18.15], [-4.13, 0.0, 20.22], [-2.06, 4.33, 20.22], [-2.06, 2.96, 22.28], [-4.13, 1.6, 22.28], [-4.13, 0.0, 24.34], [-2.06, 4.33, 24.34], [-2.04, 2.95, 26.39], [-4.12, 1.61, 26.38], [-4.08, 0.07, 28.49], [-2.08, 4.32, 28.4], [-2.31, 3.03, 30.47], [-4.17, 1.39, 30.68], [-0.01, 5.51, 8.27], [-6.2, 4.1, 7.64], [-6.19, 2.98, 9.84], [-8.26, 1.6, 9.88], [-8.26, 5.92, 11.97], [-6.19, 4.31, 11.95], [-6.19, 2.96, 14.02], [0.0, 1.6, 14.02], [0.0, 0.0, 16.09], [-6.19, 4.33, 16.09], [-6.19, 2.96, 18.15], [0.0, 1.6, 18.15], [0.0, 0.0, 20.22], [-6.19, 4.33, 20.22], [-6.19, 2.96, 22.28], [0.0, 1.6, 22.28], [0.0, 0.0, 24.34], [-6.19, 4.33, 24.34], [-6.2, 2.95, 26.4], [-8.25, 1.56, 26.46], [-8.25, 5.87, 28.58], [-6.13, 4.38, 28.4], [-6.04, 2.94, 30.36], [-8.23, 1.77, 30.47], [-2.3, 0.58, 56.36], [-6.28, 0.58, 56.36], [-0.16, 4.29, 55.86], [-4.29, 1.74, 55.29], [-6.42, 4.84, 55.21], [-2.16, 4.84, 55.21], [-0.16, 1.71, 55.39], [-4.29, 4.41, 55.07], [-6.63, 3.19, 53.85], [-1.96, 3.19, 53.85], [-1.93, 0.15, 53.47], [-6.66, 0.15, 53.47], [-4.29, 1.77, 52.63], [-0.17, 4.69, 52.07], [-2.23, 1.79, 52.12], [-6.36, 1.79, 52.12], [-4.29, 4.75, 52.17], [-0.16, 1.89, 51.67], [-2.54, 0.31, 50.57], [-6.04, 0.31, 50.56], [-6.04, 3.28, 50.57], [-2.54, 3.27, 50.56], [-0.16, 4.76, 49.47], [-4.29, 1.79, 49.02], [-6.36, 4.76, 49.01], [-2.23, 4.76, 49.01], [-0.16, 1.79, 48.99], [-4.29, 4.75, 48.54], [-6.67, 3.27, 47.46], [-1.91, 3.28, 47.45], [-1.91, 0.31, 47.46], [-6.67, 0.3, 47.45], [-4.29, 1.79, 46.36], [-0.16, 4.76, 45.91], [-2.23, 1.79, 45.9], [-6.36, 1.79, 45.9], [-4.29, 4.76, 45.88], [-0.16, 1.78, 45.43], [-2.54, 0.31, 44.34], [-6.04, 0.31, 44.34], [-6.04, 3.28, 44.34], [-2.54, 3.27, 44.34], [-0.16, 4.76, 43.25], [-4.29, 1.79, 42.8], [-6.36, 4.76, 42.79], [-2.23, 4.76, 42.79], [-0.16, 1.79, 42.77], [-4.29, 4.75, 42.32], [-6.67, 3.27, 41.23], [-1.91, 3.28, 41.23], [-1.91, 0.31, 41.23], [-6.67, 0.3, 41.23], [-4.29, 1.79, 40.14], [-0.16, 4.76, 39.69], [-2.23, 1.79, 39.68], [-6.36, 1.79, 39.68], [-4.29, 4.76, 39.66], [-0.16, 1.78, 39.21], [-2.54, 0.31, 38.12], [-6.04, 0.31, 38.12], [-6.04, 3.28, 38.12], [-2.54, 3.27, 38.12], [-0.15, 4.84, 37.01], [-4.27, 1.79, 36.61], [-6.37, 4.75, 36.58], [-2.24, 4.74, 36.57], [-0.22, 1.76, 36.62], [-4.35, 4.7, 36.04], [-6.89, 3.26, 35.0], [-1.9, 3.23, 35.04], [-2.0, 0.25, 35.01], [-6.67, 0.29, 34.79], [-4.32, 1.96, 33.94], [-0.23, 4.76, 33.45], [-2.21, 1.83, 33.4], [-6.33, 1.93, 33.46], [-4.25, 4.84, 33.46], [-7.88, 1.06, 32.08], [-6.25, 3.66, 32.07], [-2.3, 4.05, 31.96]], "relaxed_positions_A": [[-4.13, 5.51, 8.27], [-2.07, 4.1, 7.64], [-2.06, 2.98, 9.84], [-4.13, 1.6, 9.88], [-4.13, 5.92, 11.97], [-2.06, 4.31, 11.95], [-2.06, 2.96, 14.02], [-4.13, 1.6, 14.02], [-4.13, 0.0, 16.09], [-2.06, 4.33, 16.09], [-2.06, 2.96, 18.15], [-4.13, 1.6, 18.15], [-4.13, 0.0, 20.22], [-2.06, 4.33, 20.22], [-2.06, 2.96, 22.28], [-4.13, 1.6, 22.28], [-4.13, 0.0, 24.34], [-2.06, 4.33, 24.34], [-2.05, 2.95, 26.38], [-4.12, 1.62, 26.39], [-4.1, 0.08, 28.49], [-2.1, 4.33, 28.4], [-2.29, 3.02, 30.46], [-4.18, 1.39, 30.7], [-0.01, 5.51, 8.27], [-6.2, 4.1, 7.64], [-6.19, 2.98, 9.84], [-8.26, 1.6, 9.88], [-8.26, 5.92, 11.97], [-6.19, 4.31, 11.95], [-6.19, 2.96, 14.02], [0.0, 1.6, 14.02], [0.0, 0.0, 16.09], [-6.19, 4.33, 16.09], [-6.19, 2.96, 18.15], [0.0, 1.6, 18.15], [0.0, 0.0, 20.22], [-6.19, 4.33, 20.22], [-6.19, 2.96, 22.28], [0.0, 1.6, 22.28], [0.0, 0.0, 24.34], [-6.19, 4.33, 24.34], [-6.21, 2.95, 26.39], [-8.26, 1.56, 26.47], [-8.25, 5.86, 28.58], [-6.13, 4.38, 28.4], [-6.04, 2.97, 30.37], [-8.24, 1.77, 30.47], [-2.3, 0.58, 56.35], [-6.29, 0.58, 56.35], [-0.17, 4.3, 55.84], [-4.29, 1.74, 55.27], [-6.43, 4.84, 55.2], [-2.16, 4.84, 55.2], [-0.17, 1.71, 55.38], [-4.3, 4.41, 55.06], [-6.63, 3.19, 53.83], [-1.96, 3.19, 53.83], [-1.93, 0.16, 53.46], [-6.66, 0.16, 53.46], [-4.3, 1.77, 52.62], [-0.17, 4.69, 52.06], [-2.23, 1.79, 52.11], [-6.36, 1.79, 52.11], [-4.3, 4.75, 52.16], [-0.17, 1.9, 51.66], [-2.55, 0.31, 50.55], [-6.04, 0.32, 50.55], [-6.05, 3.28, 50.55], [-2.54, 3.27, 50.55], [-0.17, 4.76, 49.46], [-4.29, 1.79, 49.01], [-6.36, 4.76, 49.0], [-2.23, 4.76, 49.0], [-0.17, 1.79, 48.98], [-4.3, 4.75, 48.53], [-6.68, 3.27, 47.44], [-1.92, 3.28, 47.44], [-1.92, 0.31, 47.44], [-6.67, 0.31, 47.44], [-4.3, 1.8, 46.35], [-0.17, 4.76, 45.9], [-2.23, 1.8, 45.89], [-6.36, 1.79, 45.89], [-4.29, 4.76, 45.87], [-0.17, 1.79, 45.42], [-2.55, 0.31, 44.33], [-6.04, 0.32, 44.33], [-6.05, 3.28, 44.33], [-2.54, 3.27, 44.33], [-0.17, 4.76, 43.24], [-4.29, 1.79, 42.79], [-6.36, 4.76, 42.78], [-2.23, 4.76, 42.77], [-0.17, 1.79, 42.76], [-4.3, 4.75, 42.31], [-6.68, 3.27, 41.22], [-1.92, 3.28, 41.22], [-1.92, 0.31, 41.22], [-6.67, 0.31, 41.21], [-4.3, 1.8, 40.13], [-0.17, 4.76, 39.68], [-2.23, 1.8, 39.66], [-6.36, 1.79, 39.66], [-4.29, 4.76, 39.65], [-0.17, 1.79, 39.2], [-2.55, 0.31, 38.11], [-6.04, 0.32, 38.1], [-6.05, 3.28, 38.11], [-2.54, 3.27, 38.1], [-0.15, 4.85, 37.01], [-4.28, 1.79, 36.59], [-6.38, 4.75, 36.55], [-2.24, 4.74, 36.56], [-0.21, 1.75, 36.59], [-4.36, 4.7, 36.07], [-6.89, 3.25, 35.01], [-1.9, 3.23, 35.05], [-2.03, 0.24, 35.01], [-6.64, 0.3, 34.81], [-4.31, 2.01, 33.94], [-0.22, 4.76, 33.44], [-2.21, 1.85, 33.39], [-6.32, 1.94, 33.45], [-4.24, 4.85, 33.47], [-7.97, 1.14, 32.17], [-6.24, 3.7, 32.09], [-2.28, 3.97, 32.01]], "largest_force_eV_per_A": 0.022}, "notes_on_the_results": {"warnings": ["BaPbO₃'s bare levels, and so the dipole, are those of its partly filled plane, and may be far from a real surface's. So may the line-up, where the crystals hardly bond.", "In r²SCAN's narrower gaps the two crystals' bands overlap, so charge that passes between them may make the offsets too small.", "The crystals have begun to react or mix, and the values include that. These atoms have lost at least half of their shortest bonds to their own crystal, and are bonded to the other: 1 O of BaPbO₃ (from Pb to As)."]}, "run_times": ["structure search with the learned potential PET-MAD and D3 (128 atoms): 181 s on 16 vCPUs (Intel Xeon).", "r²SCAN+rVV10 potentials and edges of a bulk crystal in our DFT code, 2 runs (4 to 10 atoms): 6 to 17 s each on 16 vCPUs (AMD EPYC).", "HSE06 band edges of a bulk crystal in our DFT code, 2 runs (4 to 10 atoms): 7 to 14 s each on 16 vCPUs (AMD EPYC, Intel Xeon).", "r²SCAN+rVV10 relaxation of a slab in our DFT code, 5 runs (48 to 128 atoms): 42 to 581 s each on 16 vCPUs (AMD EPYC).", "r²SCAN+rVV10 single point of a slab in our DFT code, 5 runs (48 to 128 atoms): 42 to 315 s each on 16 vCPUs (AMD EPYC)."]}